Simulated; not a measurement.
{"series": "Wet etching by H₂F₃⁻, with 3 further water molecules: SiF–NHSiH₃, with F or NHSiH₃ on the centre", "what_changes": "the number of NHSiH₃ groups on the centre", "about": "These values are gathered from the members' own records, and the series may have further members that aren't given here. A pair of members is compared in the methods that have both. The methods disagree on it if two put it in opposite orders, each by more than any stated margin, and it's otherwise too close to tell if one is within that margin. Signs are counted likewise. A percentage is null where the mean size is within the margin. Agreement between methods doesn't show that they're right.", "quantities": [{"quantity": "the free-energy barrier at 25 °C, in kJ/mol, as the largest rise from the separate reactants, their complex or an intermediate", "methods_and_checks": ["Each cluster is a free molecule, whose name gives the bond that breaks after a dash, or as atoms 1 and 2 of its SMILES, and one step's rate isn't a film's etch rate. The functionals' values are def2-TZVPD single points by PySCF 2.15.1, in SMD water unless another continuum is named, on B3LYP-D4's structures, which a learned potential proposed, and with B3LYP-D4's vibrations. Any CCSD(T) is Psi4 1.11's DLPNO, with MP2's correction to the basis limit and ωB97M-V's solvation. The separate reactants are the cluster alone, and the etchant with its waters, each at 1 mol/L but for water, which is pure. Every method's barrier is along the path whose top is the lowest found by ωB97M-V, though it may start from a minimum beside that path, and every method's highest free energy is on that same path, which needn't be the lowest by the other methods. These calculations missed their check against measurements. ωB97M-V's barriers are 13 kJ/mol (17%) off on average for molecules in water, and order 49 of 53 clearly different pairs rightly, but its differences are about as far off as the measured ones are large. Against films' etch rates it's 27 kJ/mol (30%) off for Si, Ge and their compounds, and 44 (54%) too low for metals' oxides. It orders only 24 of 35 clear pairs of films rightly, and wrongly makes nitride faster than silica in dilute HF, and Ge slower than Si in H₂O₂."], "members": [{"member": "SiF₃–NHSiH₃", "note": "Associative.", "ωB97M-V": 38.1, "PBE0-D3(BJ)": 37.0, "r²SCAN-D4": 38.2, "LC-ωPBE-D3(BJ)": 43.0, "ωB97M-V in C-PCM": 36.9}, {"member": "Si(NHSiH₃)F₂–NHSiH₃", "note": "Associative. Its record lists a doubt.", "ωB97M-V": 54.4, "PBE0-D3(BJ)": 49.9, "r²SCAN-D4": 50.5, "LC-ωPBE-D3(BJ)": 59.8, "ωB97M-V in C-PCM": 53.6}, {"member": "Si(NHSiH₃)₂F–NHSiH₃", "note": "Associative.", "ωB97M-V": 43.5, "PBE0-D3(BJ)": 49.1, "r²SCAN-D4": 33.2, "LC-ωPBE-D3(BJ)": 51.3, "ωB97M-V in C-PCM": 54.9}], "agreement": {"margin": 4.0, "all methods": {"on_each_member's_sign": {"agree": 3, "disagree": 0}, "on_each_pair's_order": {"agree": 1, "disagree": 1, "too_close_to_tell": 1}}, "PBE0-D3(BJ) against ωB97M-V": {"on_each_member's_sign": {"agree": 3, "disagree": 0}, "on_each_pair's_order": {"agree": 2, "disagree": 0, "too_close_to_tell": 1}, "mean_difference": 0.0, "mean_absolute_difference_as_percent_of_the_mean_size": 8.2, "mean_absolute_difference_in_changes_between_members_as_percent_of_their_mean_size": 62.0}, "r²SCAN-D4 against ωB97M-V": {"on_each_member's_sign": {"agree": 3, "disagree": 0}, "on_each_pair's_order": {"agree": 2, "disagree": 1}, "mean_difference": -4.7, "mean_absolute_difference_as_percent_of_the_mean_size": 10.5, "mean_absolute_difference_in_changes_between_members_as_percent_of_their_mean_size": 63.8}, "LC-ωPBE-D3(BJ) against ωB97M-V": {"on_each_member's_sign": {"agree": 3, "disagree": 0}, "on_each_pair's_order": {"agree": 3, "disagree": 0}, "mean_difference": 6.03, "mean_absolute_difference_as_percent_of_the_mean_size": 13.3, "mean_absolute_difference_in_changes_between_members_as_percent_of_their_mean_size": 17.8}, "ωB97M-V in C-PCM against ωB97M-V": {"on_each_member's_sign": {"agree": 3, "disagree": 0}, "on_each_pair's_order": {"agree": 2, "disagree": 0, "too_close_to_tell": 1}, "mean_difference": 3.13, "mean_absolute_difference_as_percent_of_the_mean_size": 9.9, "mean_absolute_difference_in_changes_between_members_as_percent_of_their_mean_size": 77.3}}}, {"quantity": "the path's highest free energy above the separate reactants at 25 °C, in kJ/mol", "methods_and_checks": ["Each cluster is a free molecule, whose name gives the bond that breaks after a dash, or as atoms 1 and 2 of its SMILES, and one step's rate isn't a film's etch rate. The functionals' values are def2-TZVPD single points by PySCF 2.15.1, in SMD water unless another continuum is named, on B3LYP-D4's structures, which a learned potential proposed, and with B3LYP-D4's vibrations. Any CCSD(T) is Psi4 1.11's DLPNO, with MP2's correction to the basis limit and ωB97M-V's solvation. The separate reactants are the cluster alone, and the etchant with its waters, each at 1 mol/L but for water, which is pure. Every method's barrier is along the path whose top is the lowest found by ωB97M-V, though it may start from a minimum beside that path, and every method's highest free energy is on that same path, which needn't be the lowest by the other methods. These calculations missed their check against measurements. ωB97M-V's barriers are 13 kJ/mol (17%) off on average for molecules in water, and order 49 of 53 clearly different pairs rightly, but its differences are about as far off as the measured ones are large. Against films' etch rates it's 27 kJ/mol (30%) off for Si, Ge and their compounds, and 44 (54%) too low for metals' oxides. It orders only 24 of 35 clear pairs of films rightly, and wrongly makes nitride faster than silica in dilute HF, and Ge slower than Si in H₂O₂."], "members": [{"member": "SiF₃–NHSiH₃", "ωB97M-V": 27.8, "PBE0-D3(BJ)": 33.4, "r²SCAN-D4": 22.4, "LC-ωPBE-D3(BJ)": 33.3, "ωB97M-V in C-PCM": 36.9}, {"member": "Si(NHSiH₃)F₂–NHSiH₃", "ωB97M-V": 41.1, "PBE0-D3(BJ)": 46.9, "r²SCAN-D4": 30.0, "LC-ωPBE-D3(BJ)": 51.7, "ωB97M-V in C-PCM": 53.6}, {"member": "Si(NHSiH₃)₂F–NHSiH₃", "ωB97M-V": 43.5, "PBE0-D3(BJ)": 49.1, "r²SCAN-D4": 33.2, "LC-ωPBE-D3(BJ)": 51.3, "ωB97M-V in C-PCM": 54.9}], "agreement": {"margin": 4.0, "all methods": {"on_each_member's_sign": {"agree": 3, "disagree": 0}, "on_each_pair's_order": {"agree": 2, "disagree": 0, "too_close_to_tell": 1}}, "PBE0-D3(BJ) against ωB97M-V": {"on_each_member's_sign": {"agree": 3, "disagree": 0}, "on_each_pair's_order": {"agree": 2, "disagree": 0, "too_close_to_tell": 1}, "mean_difference": 5.67, "mean_absolute_difference_as_percent_of_the_mean_size": 15.1, "mean_absolute_difference_in_changes_between_members_as_percent_of_their_mean_size": 1.3}, "r²SCAN-D4 against ωB97M-V": {"on_each_member's_sign": {"agree": 3, "disagree": 0}, "on_each_pair's_order": {"agree": 2, "disagree": 0, "too_close_to_tell": 1}, "mean_difference": -8.93, "mean_absolute_difference_as_percent_of_the_mean_size": 23.8, "mean_absolute_difference_in_changes_between_members_as_percent_of_their_mean_size": 36.3}, "LC-ωPBE-D3(BJ) against ωB97M-V": {"on_each_member's_sign": {"agree": 3, "disagree": 0}, "on_each_pair's_order": {"agree": 2, "disagree": 0, "too_close_to_tell": 1}, "mean_difference": 7.97, "mean_absolute_difference_as_percent_of_the_mean_size": 21.3, "mean_absolute_difference_in_changes_between_members_as_percent_of_their_mean_size": 32.5}, "ωB97M-V in C-PCM against ωB97M-V": {"on_each_member's_sign": {"agree": 3, "disagree": 0}, "on_each_pair's_order": {"agree": 2, "disagree": 0, "too_close_to_tell": 1}, "mean_difference": 11.0, "mean_absolute_difference_as_percent_of_the_mean_size": 29.4, "mean_absolute_difference_in_changes_between_members_as_percent_of_their_mean_size": 21.7}}}]}